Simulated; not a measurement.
{"material": "Pca2₁ PtGeSe(010) on P4₂/mnm GeO₂(110)", "family": "junctions of semiconductors and insulators", "design": {"substrate": "GeO2", "film": "PtGeSe", "fit": 1}, "method": "One abrupt interface between two stoichiometric slabs in vacuum, at 0 K, with the film strained to the substrate. Indices are on the axes of each space group's standard setting. Each crystal was relaxed beforehand in r²SCAN+rVV10 in VASP. The learned potential PET-MAD ranked its faces and endings, and with D3 chose the arrangement, and but for magnetic metals and some other magnets set the film's thinning and inner displacements and each slab's far face, which DFT holds as they are. r²SCAN+rVV10 in our DFT code (PAW, 480 eV, dipole correction) relaxed up to 6 Å on each side of the interface, and the same atoms of each slab alone, for up to three pairs of endings. The values are those of the pair with the highest work of separation less the cost of its two cuts, which is the potential's less what the bare slabs gain in DFT. Band edges are those of the unstrained bulk crystals in HSE06, plus any spin–orbit shift from r²SCAN in VASP, lined up by the atoms' potentials in each slab's middle, and followed to the interface along any field there.", "check_against_measurements": {"summary": "The valence offsets were compared with published measurements on 103 pairs, whatever face was measured, and the conduction offsets on 40, many of them derived from measured gaps. They were 0.91 and 0.93 eV off (root mean square). Half of the valence offsets were within 0.38 eV, but 19 missed by over 1 eV, and the worst by 3.9 eV. Sorted afterwards, those with a face that is said to be made neutral by a partly filled plane, or with a warning of a field, did no better than predicting no change, and those with a gap of over 6 eV were about 1.2 eV off. The work and the dipole are unchecked. About a fifth of the library was added after this comparison: most of its magnets, ordered alloys and semimetals, every crystal of over 24 atoms, and those with Pr, Nd or a noble gas.", "properties": {"valence offset": {"bar": "missed, with a mean error in a change of 0.92 eV, against a bar of 0.35 and 1.76 for predicting no change", "least_change_taken_as_resolved": "0.95 eV"}, "conduction offset": {"bar": "missed, with a mean error in a change of 0.70 eV, against a bar of 0.35 and 1.42 for predicting no change", "least_change_taken_as_resolved": "0.95 eV"}}}, "warnings": ["Nothing tests how far the two crystals would react in time, or whether this interface could be grown. Other faces, endings or oxygen contents can give very different values."], "substrate": {"formula": "GeO2", "space_group": "P4_2/mnm", "lattice_lengths_A": [4.4, 4.4, 2.875], "face": "(110)", "cells_in_the_ending": 1, "outer_planes_before_relaxing": "O, Ge₂O₂ at 1.2 Å, O at 2.4 Å", "on_the_relaxed_bare_face": "each element's outermost atom lies at a depth of 0.0 Å for O and 1.1 Å for Ge", "hse06_gap_eV": 3.75, "r2scan_rvv10_gap_without_spin_orbit_coupling_eV": 2.51, "spin_orbit_coupling_included": true, "bare_ionisation_energy_eV": 9.31, "bare_electron_affinity_eV": 5.56}, "film": {"formula": "PtGeSe", "space_group": "Pca2_1", "lattice_lengths_A": [6.037, 6.093, 6.01], "face": "(010)", "cells_in_the_ending": 1, "outer_planes_before_relaxing": "Se₂, Pt₂ at 0.8 Å, Ge₂ at 1.5 Å, Ge₂ at 3.0 Å", "on_the_relaxed_bare_face": "each element's outermost atom lies at a depth of 0.0 Å for Se, 0.9 Å for Pt and 1.5 Å for Ge", "note": "The lattice lengths are the unstrained crystal's, and the bare levels the strained film's.", "hse06_gap_eV": 0.9, "r2scan_rvv10_gap_without_spin_orbit_coupling_eV": 0.67, "spin_orbit_coupling_included": true, "bare_ionisation_energy_eV": 5.9, "bare_electron_affinity_eV": 5.0}, "fit": "1 cell of PtGeSe(010) on 2 of GeO₂(110), with [001] along [001], in 35.8 Å² and 120 atoms; the film is strained by +3.1% and −4.3% in the plane and +0.7% along its normal", "values": {"valence_offset_eV": 2.31, "conduction_offset_eV": -0.54, "work_of_separation_J_per_m2": 0.95, "shortest_distance_across_A": 2.54, "interface_dipole_eV": -1.1, "alignment": "straddling (type I), with the lower conduction edge in PtGeSe and the higher valence edge in PtGeSe"}, "standard_errors": {}, "definitions": {"valence_offset_eV": "The film's valence edge less the substrate's.", "conduction_offset_eV": "The film's conduction edge less the substrate's.", "work_of_separation_J_per_m2": "The energy to part the interface into two relaxed slabs, with the film still strained.", "shortest_distance_across_A": "The shortest distance between an atom of the substrate and one of the film.", "interface_dipole_eV": "How far joining raises the film's levels against the substrate's, from where a common vacuum level puts them."}, "search": ["the learned potential PET-MAD, with D3's dispersion, relaxed 32 placings, and has a work of separation of 0.83 J/m² for this one", "GeO₂ ends, before relaxing and in one cell of its face, in O, Ge₂O₂ at 1.2 Å, O at 2.4 Å", "PtGeSe ends, before relaxing and in one cell of its face, in Se₂, Pt₂ at 0.8 Å, Ge₂ at 1.5 Å, Ge₂ at 3.0 Å"], "other_endings": [], "bonding": "shortest distance across 2.54 Å (Pt–O, the film's atom first); contacts within 1.17 times their covalent radii and 0.7 Å of both atoms' shortest: Se–Ge 5.6 per nm² at 2.73 Å", "structure": {"cell_A": [[5.751, 0.0, 0.0], [0.0, 6.222, 0.0], [0.0, 0.0, 56.0]], "symbols": "O Ge Ge O O O O Ge Ge O O O O Ge Ge O O O O Ge Ge O O O O Ge Ge O O O O Ge Ge O O O O Ge Ge O O O O Ge Ge O O O O Ge Ge O O O O Ge Ge O O O O Ge Ge O O O O Ge Ge O O O Se Se Pt Pt Ge Ge Ge Ge Pt Pt Se Se Se Se Pt Pt Ge Ge Ge Ge Pt Pt Se Se Se Se Pt Pt Ge Ge Ge Ge Pt Pt Se Se Se Se Pt Pt Ge Ge Ge Ge Pt Pt Se Se", "substrate_atoms": 72, "positions_from_the_learned_potential_A": [[5.75, 0.0, 6.88], [5.75, 3.11, 8.26], [1.44, 6.22, 7.95], [1.44, 1.96, 7.97], [1.44, 4.26, 7.96], [0.0, 6.22, 9.32], [5.75, 3.11, 10.06], [5.75, 6.22, 11.19], [1.44, 3.11, 11.3], [1.44, 5.0, 11.25], [1.44, 1.22, 11.24], [0.0, 3.11, 12.45], [0.0, 0.0, 13.14], [0.0, 3.11, 14.35], [1.44, 0.0, 14.35], [1.44, 1.9, 14.35], [1.44, 4.32, 14.35], [0.0, 0.0, 15.56], [0.0, 3.11, 16.26], [0.0, 0.0, 17.47], [1.44, 3.11, 17.47], [1.44, 5.01, 17.47], [1.44, 1.21, 17.47], [0.0, 3.11, 18.68], [0.0, 0.0, 19.37], [5.75, 3.12, 20.58], [1.44, 6.22, 20.54], [1.43, 1.9, 20.59], [1.44, 4.33, 20.58], [0.0, 6.21, 21.77], [5.75, 3.14, 22.5], [0.0, 6.19, 23.61], [1.42, 3.11, 23.76], [1.47, 5.03, 23.69], [1.41, 1.19, 23.73], [5.73, 3.04, 24.94], [2.87, 0.0, 6.88], [2.87, 3.11, 8.26], [4.31, 6.22, 7.95], [4.31, 1.96, 7.97], [4.31, 4.26, 7.96], [2.88, 6.22, 9.32], [2.87, 3.11, 10.06], [2.87, 6.22, 11.19], [4.31, 3.11, 11.3], [4.31, 5.0, 11.25], [4.31, 1.22, 11.24], [2.88, 3.11, 12.45], [2.88, 0.0, 13.14], [2.88, 3.11, 14.35], [4.31, 0.0, 14.35], [4.31, 1.9, 14.35], [4.31, 4.32, 14.35], [2.88, 0.0, 15.56], [2.88, 3.11, 16.26], [2.88, 0.0, 17.47], [4.31, 3.11, 17.47], [4.31, 5.01, 17.47], [4.31, 1.21, 17.47], [2.88, 3.11, 18.68], [2.88, 0.0, 19.37], [2.87, 3.11, 20.58], [4.31, 0.0, 20.54], [4.32, 1.9, 20.59], [4.31, 4.33, 20.59], [2.88, 0.01, 21.77], [2.87, 3.08, 22.5], [2.88, 0.04, 23.61], [4.3, 3.12, 23.76], [4.29, 5.04, 23.73], [4.34, 1.19, 23.69], [2.85, 3.19, 24.94], [0.17, 2.29, 49.12], [3.04, 3.93, 49.12], [2.4, 1.56, 48.22], [5.28, 4.66, 48.23], [4.66, 0.8, 47.66], [1.78, 5.42, 47.66], [1.78, 2.33, 46.04], [4.66, 3.89, 46.04], [5.33, 1.6, 45.37], [2.45, 4.62, 45.37], [3.08, 0.8, 44.6], [0.2, 5.42, 44.61], [0.21, 2.29, 42.95], [3.09, 3.92, 42.95], [2.48, 1.5, 42.18], [5.35, 4.72, 42.18], [4.7, 0.8, 41.46], [1.82, 5.42, 41.46], [1.82, 2.3, 39.95], [4.7, 3.91, 39.96], [5.35, 1.61, 39.24], [2.48, 4.61, 39.24], [3.09, 0.82, 38.46], [0.21, 5.4, 38.47], [0.21, 2.29, 36.82], [3.09, 3.92, 36.82], [2.48, 1.5, 36.05], [5.35, 4.72, 36.05], [4.7, 0.8, 35.33], [1.82, 5.42, 35.33], [1.82, 2.3, 33.82], [4.7, 3.91, 33.83], [5.35, 1.61, 33.1], [2.48, 4.61, 33.11], [3.09, 0.82, 32.33], [0.21, 5.4, 32.34], [0.2, 2.31, 30.68], [3.07, 3.91, 30.68], [2.46, 1.49, 29.92], [5.33, 4.73, 29.92], [4.68, 0.8, 29.23], [1.8, 5.42, 29.23], [1.78, 2.28, 27.67], [4.65, 3.94, 27.67], [5.29, 1.65, 27.06], [2.42, 4.57, 27.06], [3.05, 0.66, 26.29], [0.18, 5.56, 26.29]], "relaxed_positions_A": [[5.75, 0.0, 6.88], [5.75, 3.11, 8.26], [1.44, 6.22, 7.95], [1.44, 1.96, 7.97], [1.44, 4.26, 7.96], [0.0, 6.22, 9.32], [5.75, 3.11, 10.06], [5.75, 6.22, 11.19], [1.44, 3.11, 11.3], [1.44, 5.0, 11.25], [1.44, 1.22, 11.24], [0.0, 3.11, 12.45], [0.0, 0.0, 13.14], [0.0, 3.11, 14.35], [1.44, 0.0, 14.35], [1.44, 1.9, 14.35], [1.44, 4.32, 14.35], [0.0, 0.0, 15.56], [0.0, 3.11, 16.26], [0.0, 0.0, 17.47], [1.44, 3.11, 17.47], [1.44, 5.01, 17.47], [1.44, 1.21, 17.47], [0.0, 3.11, 18.68], [0.0, 0.0, 19.37], [5.75, 3.12, 20.6], [1.44, 6.22, 20.55], [1.43, 1.9, 20.58], [1.44, 4.33, 20.57], [0.0, 6.21, 21.77], [5.74, 3.15, 22.49], [0.0, 6.19, 23.62], [1.42, 3.11, 23.76], [1.46, 5.03, 23.67], [1.41, 1.19, 23.72], [5.72, 3.03, 24.93], [2.87, 0.0, 6.88], [2.87, 3.11, 8.26], [4.31, 6.22, 7.95], [4.31, 1.96, 7.97], [4.31, 4.26, 7.96], [2.88, 6.22, 9.32], [2.87, 3.11, 10.06], [2.87, 6.22, 11.19], [4.31, 3.11, 11.3], [4.31, 5.0, 11.25], [4.31, 1.22, 11.24], [2.88, 3.11, 12.45], [2.88, 0.0, 13.14], [2.88, 3.11, 14.35], [4.31, 0.0, 14.35], [4.31, 1.9, 14.35], [4.31, 4.32, 14.35], [2.88, 0.0, 15.56], [2.88, 3.11, 16.26], [2.88, 0.0, 17.47], [4.31, 3.11, 17.47], [4.31, 5.01, 17.47], [4.31, 1.21, 17.47], [2.88, 3.11, 18.68], [2.88, 0.0, 19.37], [2.88, 3.11, 20.6], [4.31, 0.0, 20.55], [4.32, 1.9, 20.57], [4.31, 4.33, 20.58], [2.88, 0.02, 21.77], [2.87, 3.08, 22.49], [2.88, 0.03, 23.62], [4.3, 3.12, 23.76], [4.29, 5.03, 23.72], [4.33, 1.2, 23.67], [2.85, 3.19, 24.93], [0.17, 2.29, 49.1], [3.04, 3.93, 49.09], [2.41, 1.56, 48.2], [5.28, 4.66, 48.2], [4.66, 0.81, 47.63], [1.79, 5.42, 47.63], [1.78, 2.33, 46.01], [4.66, 3.89, 46.02], [5.33, 1.6, 45.34], [2.45, 4.62, 45.34], [3.08, 0.8, 44.58], [0.2, 5.42, 44.58], [0.21, 2.29, 42.92], [3.09, 3.93, 42.93], [2.48, 1.5, 42.15], [5.36, 4.72, 42.16], [4.7, 0.8, 41.44], [1.82, 5.42, 41.44], [1.82, 2.3, 39.93], [4.7, 3.91, 39.93], [5.36, 1.61, 39.21], [2.48, 4.61, 39.21], [3.09, 0.82, 38.44], [0.21, 5.4, 38.44], [0.21, 2.29, 36.79], [3.09, 3.93, 36.79], [2.48, 1.5, 36.02], [5.36, 4.72, 36.03], [4.7, 0.8, 35.3], [1.82, 5.42, 35.31], [1.82, 2.3, 33.79], [4.7, 3.91, 33.8], [5.36, 1.61, 33.08], [2.48, 4.61, 33.08], [3.09, 0.82, 32.3], [0.21, 5.4, 32.31], [0.2, 2.31, 30.66], [3.08, 3.91, 30.66], [2.46, 1.48, 29.89], [5.34, 4.74, 29.89], [4.68, 0.79, 29.2], [1.8, 5.42, 29.2], [1.79, 2.28, 27.66], [4.66, 3.94, 27.66], [5.31, 1.66, 27.03], [2.43, 4.56, 27.03], [3.07, 0.65, 26.27], [0.19, 5.57, 26.27]], "largest_force_eV_per_A": 0.08}, "run_times": ["structure search with the learned potential PET-MAD and D3 (120 atoms): 393 s on 16 vCPUs (AMD EPYC).", "r²SCAN+rVV10 potentials and edges of a bulk crystal in our DFT code, 2 runs (6 to 12 atoms): 4 to 9 s each on 16 vCPUs (AMD EPYC).", "HSE06 band edges of a bulk crystal in our DFT code, 2 runs (6 to 12 atoms): 5 to 22 s each on 16 vCPUs (AMD EPYC).", "r²SCAN+rVV10 relaxation of a slab in our DFT code, 3 runs (48 to 120 atoms): 91 to 1,088 s each on 16 vCPUs (AMD EPYC, Intel Xeon).", "r²SCAN+rVV10 single point of a slab in our DFT code, 3 runs (48 to 120 atoms): 42 to 167 s each on 16 vCPUs (AMD EPYC, Intel Xeon)."]}